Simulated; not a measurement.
{"reaction": "Si(CH3)3(N(CH3)2) + Si(OOH)(OSiH3)3 → Si(CH3)3(OOSi(OSiH3)3) + HN(CH3)2", "site": "Si(OOH)(OSiH3)3 stands for a hydroperoxide. The surface is silica.", "what": "Exchange. It breaks Si–N and H–O, and makes Si–O and H–N.", "about": "In area-selective deposition, unwanted growth often starts at a few sites or flaws of the surface that should stay bare. This is one first reaction at such a site, of a precursor, a fragment of one, an inhibitor, a co-reactant or a by-product. The second reactant is a small molecule that stands for one site of a surface, and its other groups only cap the bonds that would go on into the solid. It's free in the gas, so it lacks the solid's stiffness, crowding and neighbouring sites, and a cap that bends round and binds can set a value or a trend. Each molecule is taken as a monomer, though some dimerise, as many of Al's do. The entropies and rates are those of two free molecules, so they don't give a chance of sticking to a surface. The reaction was listed by rule, so the same pair may react faster in another way, and its molecules may never have been made. A complex may be held by a cap, and needn't be the lowest. Formulas show which atoms were joined at the start, and no multiple bonds.", "method": {"program": "PySCF 2.15.1, in Gaussian basis sets with density fitting. Elements beyond Kr have scalar-relativistic core potentials, and lighter ones no relativity.", "search": "The learned potential OrbMol-v2 searched each molecule's shapes, conformers and spins. It sought the path from random guesses with the bonds half made, and by drawing the free molecules together, and followed each saddle down on both sides. Isomers of one complex are taken to interconvert freely.", "structures": "The lowest few forms of each molecule and the lowest path's saddles were relaxed in ωB97X-D3(BJ), in def2-TZVP with def2-SVP on C and H. So were that path's intermediates, and the reactants' complex and the deepest one where the potential binds them by over 34 kJ/mol, in one whole spin. That functional also gave the harmonic vibrations (by finite differences), the dipoles, the Mayer bond orders and the Hirshfeld charges, whose free atoms are spherical, spin-restricted Hartree–Fock ones.", "energies": "Single points on those structures in def2-TZVPD, with no counterpoise correction. ωB97M-V is the main method, and each molecule has the spin that is lowest in it. Open shells are unrestricted, and so is a singlet saddle, pair's complex or molecule with a partly filled d shell, where ωB97X-D3(BJ) finds that lower. Those states were tested for stability only in that functional, from which the others start. The d⁰ molecules of Cr, Ru and Os were tested too, unless a doubt says otherwise, but are taken as open shells only where all four functionals prefer that by 8 kJ/mol or more, since exact exchange favours it. Other singlet molecules are restricted and untested. r²SCAN has no exact exchange, and usually puts barriers too low. Spin–orbit coupling is left out, but for the levels of free O, OH and halogen atoms, which are from separate first-order PBE0 runs in our DFT code.", "thermal_terms": "Ideal gases at 1 bar, of rigid rotors with unscaled harmonic vibrations, each in one conformer. The entropy of modes under about 100 cm⁻¹ is damped by Grimme's formula. All the methods share these terms.", "rates": "Transition-state theory from the free reactants over each saddle, with Eckart's tunnelling. That is in series with their meeting, as hard spheres 5 Å across, and with the products' parting, by detailed balance with such a meeting (or for a single product, with its falling apart at kT/h). They're forward rates, in the limit of high pressure, with any complex in a steady state. An error of 10 kJ/mol changes one eightfold at 300 °C. The shared entropies' error can be tenfold too, and isn't in the spread."}, "known_errors": ["Against measurements on small molecules, ωB97M-V missed three of our five marks. Its reaction enthalpies are off by 7 kJ/mol on average (8%) in 27 cases with no transition metal, which passed, and by 20 (24%) in 14 with one, which missed. Its 16 rates of abstraction are off threefold on average, which passed. Its 12 other rates are off twentyfold, and their changes between like cases by 106%, which missed. The worst are its only two of transition metals: Ti(NMe2)4 with NH3 is ten million times too slow, for no known reason, and Fe(CO)4 with H2, which changes spin, 20,000 times too fast. Its 20 activation energies are off by 7 kJ/mol (42%), which missed. In that order CCSD(T), which lacks that Ti case, is off by 6%, 16%, elevenfold, eightfold and 21%. Four more cases have no calculated rate. Nearly all the rates are of silanes and germanes, and none is of Mo, W, Ru, Rh or Ir, nor of an exchange between centres, a silylation, an addition to an oxo or a transfer of O.", "In 47 random cases with a rate, most of them small, a separate search from other random starts gave one over ten times higher in 1 (2%), by 300,000 times, and over ten times lower in 2.", "DFT refines only the potential's lowest saddle for a stage, unless that fails. ", "No site's model was checked against a measurement on a surface. So a small difference between two sites may be chance."], "molecules": {"Si(CH3)3(N(CH3)2)": {"spin": "singlet", "reacting_bonds": ["Si–N 1.74 Å, order 1.07"], "charges_e": ["Si +0.41"], "dipole_D": 0.31, "symmetry_number": 1}, "Si(OOH)(OSiH3)3": {"spin": "singlet", "reacting_bonds": ["H–O 0.97 Å, order 0.96"], "dipole_D": 1.13, "symmetry_number": 1}, "Si(CH3)3(OOSi(OSiH3)3)": {"spin": "singlet", "reacting_bonds": ["Si–O 1.70 Å, order 0.92"], "charges_e": ["Si +0.44"], "dipole_D": 2.54, "symmetry_number": 1}, "HN(CH3)2": {"spin": "singlet", "reacting_bonds": ["H–N 1.01 Å, order 0.98"], "dipole_D": 1.07, "symmetry_number": 1}}, "reaction_enthalpy_at_298_K_kJ_mol": {"ωB97M-V": -61.4, "PW6B95-D3(BJ)": -64.7, "PBE0-D3(BJ)": -58.5, "r²SCAN-D4": -64.3, "range": "6.2 kJ/mol, 10% of their mean size", "signs": "agree"}, "of_which_zero_point_kJ_mol": 2.0, "reaction_entropy_at_298_K_J_mol_K": -25.6, "ωB97M-V_reaction_free_energy_at_1_bar_kJ_mol": {"100 °C": -51.7, "200 °C": -48.7, "300 °C": -45.6, "400 °C": -42.5}, "paths": [{"whole_spin": "singlet", "tries": 224, "path": "The lowest found. A lower one may exist.", "stages": [{"imaginary_mode_cm-1": "124i", "enthalpy_over_the_free_reactants_at_298_K_kJ_mol": {"ωB97M-V": -9.2, "PW6B95-D3(BJ)": -9.4, "PBE0-D3(BJ)": 0.2, "r²SCAN-D4": -7.8, "range": "9.6 kJ/mol, of values near zero", "signs": "too near zero to tell"}, "of_which_zero_point_kJ_mol": 14.1, "entropy_at_298_K_J_mol_K": -242.9, "parting": ["Si–N 1.90 Å, order 0.75", "H–O 1.87 Å, order 0.03"], "forming": ["Si–O 2.42 Å, order 0.22", "H–N 1.03 Å, order 0.87"], "charge_on_the_first_reactants_atoms_e": 0.41, "structure_Å": "C 0.00 0.00 0.00; H -1.09 -0.14 -0.02; H 0.36 -0.07 1.04; H 0.49 -0.78 -0.60; N 0.34 1.33 -0.55; C -0.15 1.50 -1.93; H 0.24 2.45 -2.33; H -1.25 1.51 -1.94; H 0.21 0.67 -2.56; Si -0.15 2.77 0.59; C 0.58 2.61 2.30; H 1.23 3.47 2.51; H -0.20 2.54 3.06; H 1.23 1.72 2.38; C -1.97 2.34 0.82; H -2.43 3.18 1.37; H -2.54 2.23 -0.12; H -2.14 1.44 1.44; C -0.18 4.39 -0.32; H 0.74 4.58 -0.89; H -1.05 4.45 -0.99; H -0.29 5.18 0.43; O 2.24 2.89 0.23; H 1.36 1.44 -0.55; O 2.47 3.02 -1.24; Si 4.05 3.31 -0.91; O 4.30 4.68 -0.05; Si 3.62 5.19 1.35; H 4.43 6.35 1.81; H 2.22 5.66 1.16; H 3.66 4.15 2.41; O 4.78 3.55 -2.34; Si 5.57 4.83 -2.99; H 6.80 5.16 -2.22; H 4.69 6.03 -3.04; H 5.96 4.47 -4.38; O 4.77 2.02 -0.22; Si 4.12 0.89 0.76; H 3.70 1.39 2.09; H 5.18 -0.14 0.97; H 2.97 0.17 0.12"}], "lowest_complexes_found": [{"what": "the reactants' complex", "enthalpy_over_the_free_reactants_at_298_K_kJ_mol": {"ωB97M-V": -55.0, "PW6B95-D3(BJ)": -51.3, "PBE0-D3(BJ)": -57.4, "r²SCAN-D4": -57.9, "range": "6.6 kJ/mol, 12% of their mean size", "signs": "agree"}, "entropy_at_298_K_J_mol_K": -208.0, "parting": ["Si–N 1.77 Å, order 0.90", "H–O 1.01 Å, order 0.88"], "forming": ["Si–O 3.71 Å, order 0.00", "H–N 1.69 Å, order 0.15"], "charge_on_the_first_reactants_atoms_e": 0.14}]}], "rates": {"°C": [100, 200, 300, 400], "log10_rate_constant_cm3_per_molecule_and_s": {"ωB97M-V": [-17.8, -17.9, -18.0, -18.0], "PW6B95-D3(BJ)": [-17.8, -17.9, -18.0, -18.0], "PBE0-D3(BJ)": [-19.2, -19.0, -18.8, -18.7], "r²SCAN-D4": [-18.0, -18.1, -18.1, -18.1], "range": [1.4, 1.1, 0.8, 0.7]}, "ωB97M-V_log10_chance_per_collision": [-8.2, -8.4, -8.5, -8.5], "ωB97M-V_limited_at_300_°C_by": "a saddle", "ωB97M-V_tunnelling_factor_at_the_highest_saddle": [1.0, 1.0, 1.0, 1.0]}, "doubts": ["Some of these results are doubtful; see the notes after them."], "notes_on_the_results": {"doubts": ["On the potential the singlet saddle's descent towards the products stops in a strained form, about 24 kJ/mol over them. The way between the two wasn't sought, so the barrier may be higher.", "Its highest saddle lies below the free reactants in electronic energy, where transition-state theory overstates the rate. No barrier was sought on the way into the complex before it."]}, "run_times": ["search over shapes, conformers and spins, with the learned potential OrbMol-v2, 3 runs (10 to 22 atoms): 25 to 123 s each on 4 vCPUs (AMD EPYC).", "ωB97X-D3(BJ) relaxations and vibrations, and single points in four functionals, in PySCF (22 atoms): 660 s on 8 vCPUs (AMD EPYC).", "ωB97X-D3(BJ) relaxations and vibrations, and single points in four functionals, in PySCF (19 atoms): 965 s on 16 vCPUs (AMD EPYC).", "search over shapes, conformers and spins, with the learned potential OrbMol-v2 (31 atoms): 196 s on 16 vCPUs (AMD EPYC).", "ωB97X-D3(BJ) relaxations and vibrations, and single points in four functionals, in PySCF (31 atoms): 3,584 s on 32 vCPUs (AMD EPYC).", "ωB97X-D3(BJ) relaxations and vibrations, and single points in four functionals, in PySCF (10 atoms): 95 s on 4 vCPUs (AMD EPYC).", "search for a reaction's path, with the learned potential OrbMol-v2, 2 runs (41 atoms): 2,230 to 2,918 s each on 16 vCPUs (AMD EPYC).", "ωB97X-D3(BJ) saddle search and vibrations, and single points in four functionals, in PySCF (41 atoms): 11,972 s on 32 vCPUs (AMD EPYC).", "ωB97X-D3(BJ) relaxation of a complex, its vibrations, and single points in four functionals, in PySCF (41 atoms): 12,890 s on 32 vCPUs (AMD EPYC)."]}